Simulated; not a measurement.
{"material": "F-43m GaAs(110) on Fm-3m KCl(100)", "family": "junctions of semiconductors and insulators", "design": {"substrate": "KCl", "film": "GaAs", "fit": 1}, "method": "One abrupt interface between two stoichiometric slabs in vacuum, at 0 K, with the film strained to the substrate. Indices are on the axes of each space group's standard setting. Each crystal was relaxed beforehand in r²SCAN+rVV10 in VASP. The learned potential PET-MAD ranked its faces and endings, and with D3 chose the arrangement, and but for magnetic metals and some other magnets set the film's thinning and inner displacements and each slab's far face, which DFT holds as they are. r²SCAN+rVV10 in our DFT code (PAW, 480 eV, dipole correction) relaxed up to 6 Å on each side of the interface, and the same atoms of each slab alone, for up to three pairs of endings. The values are those of the pair with the highest work of separation less the cost of its two cuts, which is the potential's less what the bare slabs gain in DFT. Band edges are those of the unstrained bulk crystals in HSE06, plus any spin–orbit shift from r²SCAN in VASP, lined up by the atoms' potentials in each slab's middle, and followed to the interface along any field there.", "check_against_measurements": {"summary": "The valence offsets were compared with published measurements on 103 pairs, whatever face was measured, and the conduction offsets on 40, many of them derived from measured gaps. They were 0.91 and 0.93 eV off (root mean square). Half of the valence offsets were within 0.38 eV, but 19 missed by over 1 eV, and the worst by 3.9 eV. Sorted afterwards, those with a face that is said to be made neutral by a partly filled plane, or with a warning of a field, did no better than predicting no change, and those with a gap of over 6 eV were about 1.2 eV off. The work and the dipole are unchecked. About a fifth of the library was added after this comparison: most of its magnets, ordered alloys and semimetals, every crystal of over 24 atoms, and those with Pr, Nd or a noble gas.", "properties": {"valence offset": {"bar": "missed, with a mean error in a change of 0.92 eV, against a bar of 0.35 and 1.76 for predicting no change", "least_change_taken_as_resolved": "0.95 eV"}, "conduction offset": {"bar": "missed, with a mean error in a change of 0.70 eV, against a bar of 0.35 and 1.42 for predicting no change", "least_change_taken_as_resolved": "0.95 eV"}}}, "known_limit": "Our DFT code often warns that a k-mesh, which is shifted off Γ, lacks the crystal's symmetry. For 107 bulk crystals with that warning, the HSE06 gaps were within 0.1 eV of VASP's. Its effect on the slabs is untested.", "warnings": ["Nothing tests how far the two crystals would react in time, or whether this interface could be grown. Other faces, endings or oxygen contents can give very different values."], "caution": "Some of these results are doubtful; see the notes after them.", "substrate": {"formula": "KCl", "space_group": "Fm-3m", "lattice_lengths_A": [6.24, 6.24, 6.24], "face": "(100)", "cells_in_the_ending": 1, "outer_planes_before_relaxing": "KCl, KCl at 3.1 Å", "on_the_relaxed_bare_face": "each element's outermost atom lies at a depth of 0.0 Å for Cl and 0.0 Å for K", "hse06_gap_eV": 6.59, "r2scan_rvv10_gap_without_spin_orbit_coupling_eV": 5.81, "spin_orbit_coupling_included": false, "bare_ionisation_energy_eV": 7.09, "bare_electron_affinity_eV": 0.49}, "film": {"formula": "GaAs", "space_group": "F-43m", "lattice_lengths_A": [5.65, 5.65, 5.65], "face": "(110)", "cells_in_the_ending": 1, "outer_planes_before_relaxing": "GaAs, GaAs at 2.0 Å", "on_the_relaxed_bare_face": "each element's outermost atom lies at a depth of 0.0 Å for As and 0.7 Å for Ga", "note": "The lattice lengths are the unstrained crystal's, and the bare levels the strained film's.", "hse06_gap_eV": 1.31, "r2scan_rvv10_gap_without_spin_orbit_coupling_eV": 1.02, "spin_orbit_coupling_included": true, "bare_ionisation_energy_eV": 5.22, "bare_electron_affinity_eV": 3.91}, "fit": "5 cells of GaAs(110) on 6 of KCl(100), with [1-11] along [01-3], in 116.8 Å² and 192 atoms; the film is strained by +4.8% and −1.2% in the plane and −1.3% along its normal", "values": {"valence_offset_eV": 2.96, "conduction_offset_eV": -2.33, "work_of_separation_J_per_m2": 0.2, "shortest_distance_across_A": 2.43, "interface_dipole_eV": 1.09, "alignment": "straddling (type I), with the lower conduction edge in GaAs and the higher valence edge in GaAs"}, "standard_errors": {}, "definitions": {"valence_offset_eV": "The film's valence edge less the substrate's.", "conduction_offset_eV": "The film's conduction edge less the substrate's.", "work_of_separation_J_per_m2": "The energy to part the interface into two relaxed slabs, with the film still strained.", "shortest_distance_across_A": "The shortest distance between an atom of the substrate and one of the film.", "interface_dipole_eV": "How far joining raises the film's levels against the substrate's, from where a common vacuum level puts them."}, "search": ["the learned potential PET-MAD, with D3's dispersion, relaxed 32 placings, and has a work of separation of 0.18 J/m² for this one", "KCl ends, before relaxing and in one cell of its face, in KCl, KCl at 3.1 Å", "GaAs ends, before relaxing and in one cell of its face, in GaAs, GaAs at 2.0 Å"], "other_endings": [], "bonding": "shortest distance across 2.43 Å (Ga–Cl, the film's atom first); contacts within 1.17 times their covalent radii and 0.7 Å of both atoms' shortest: Ga–Cl 0.9 per nm² at 2.43 Å, As–K 3.4 per nm² at 3.35–3.75 Å", "structure": {"cell_A": [[4.413, 8.825, 0.0], [-8.825, 8.825, 0.0], [0.0, 0.0, 56.0]], "symbols": "K Cl K Cl K Cl K Cl K Cl K Cl K Cl K Cl K Cl K Cl K Cl K Cl K Cl K Cl K Cl K Cl K Cl K Cl K Cl K Cl K Cl K Cl K Cl K Cl K Cl K Cl K Cl K Cl K Cl K Cl K Cl K Cl K Cl K Cl K Cl K Cl Ga As Ga As Ga As Ga As Ga As Ga As Ga As Ga As Ga As Ga As Ga As Ga As Ga As Ga As Ga As Ga As Ga As Ga As Ga As Ga As Ga As Ga As Ga As Ga As Ga As Ga As Ga As Ga As Ga As Ga As Ga As Ga As Ga As Ga As Ga As Ga As Ga As Ga As Ga As Ga As Ga As Ga As Ga As Ga As Ga As Ga As Ga As Ga As Ga As Ga As Ga As Ga As Ga As Ga As Ga As Ga As Ga As Ga As Ga As Ga As", "substrate_atoms": 72, "positions_from_the_learned_potential_A": [[-2.21, 6.62, 7.56], [-0.0, 13.24, 7.54], [-4.41, 4.42, 10.65], [-2.2, 6.62, 10.65], [-2.21, 6.62, 13.78], [-4.41, 4.41, 13.78], [-4.41, 4.41, 16.9], [-2.21, 6.62, 16.9], [-2.18, 6.61, 20.07], [-4.37, 4.39, 20.0], [0.06, 13.14, 23.13], [-2.16, 6.6, 23.16], [-2.21, 11.03, 7.56], [-4.42, 8.83, 7.54], [-4.41, 8.83, 10.65], [-2.2, 11.03, 10.65], [-2.21, 11.03, 13.78], [-4.41, 8.83, 13.78], [-4.41, 8.83, 16.9], [-2.21, 11.03, 16.9], [-2.22, 11.05, 20.01], [-4.43, 8.84, 20.05], [-4.34, 8.73, 23.21], [-2.36, 11.13, 23.04], [-6.62, 6.62, 7.56], [-4.42, 13.24, 7.54], [-4.41, 13.24, 10.65], [-6.62, 6.62, 10.65], [-2.21, 15.44, 13.78], [-4.41, 13.24, 13.78], [-4.41, 13.24, 16.9], [-2.21, 15.44, 16.9], [-2.19, 15.38, 19.97], [-4.48, 13.22, 20.08], [-4.43, 13.41, 23.31], [-6.51, 6.56, 22.95], [-6.62, 11.03, 7.56], [4.41, 8.83, 7.54], [-8.82, 8.83, 10.65], [-6.62, 11.03, 10.65], [-6.62, 11.03, 13.78], [-0.0, 0.0, 13.78], [0.0, 0.0, 16.9], [-6.62, 11.03, 16.9], [-6.6, 11.02, 19.94], [-8.76, 8.83, 20.04], [-4.38, 17.52, 23.2], [-6.73, 10.95, 24.49], [2.21, 6.62, 7.56], [-0.0, 4.41, 7.54], [0.01, 4.42, 10.65], [2.21, 6.62, 10.65], [2.21, 6.62, 13.78], [-0.0, 4.41, 13.78], [-0.0, 4.41, 16.9], [2.21, 6.62, 16.9], [2.19, 6.65, 19.96], [0.04, 4.37, 20.08], [-0.01, 4.43, 23.31], [2.15, 6.69, 22.93], [-2.21, 2.21, 7.56], [-0.0, 8.83, 7.54], [0.01, 8.83, 10.65], [-2.2, 2.21, 10.65], [2.21, 11.03, 13.78], [-0.0, 8.83, 13.78], [-0.0, 8.83, 16.9], [2.21, 11.03, 16.9], [2.23, 11.0, 20.03], [-0.03, 8.85, 20.02], [-0.05, 8.94, 23.2], [-2.1, 2.12, 23.07], [-3.19, 8.02, 47.8], [-0.88, 7.81, 48.46], [-0.28, 6.63, 46.37], [-4.04, 9.72, 46.28], [-3.36, 8.37, 44.31], [-0.93, 7.92, 44.33], [-0.28, 6.62, 42.35], [-4.03, 9.7, 42.35], [-3.37, 8.38, 40.38], [-0.94, 7.94, 40.38], [-0.28, 6.62, 38.41], [-4.03, 9.7, 38.41], [-3.37, 8.38, 36.44], [-0.94, 7.94, 36.44], [-0.28, 6.62, 34.47], [-4.03, 9.7, 34.47], [-3.37, 8.38, 32.5], [-0.94, 7.94, 32.5], [-0.26, 6.61, 30.55], [-4.03, 9.7, 30.53], [-3.39, 8.41, 28.51], [-0.96, 7.98, 28.59], [-0.11, 6.29, 27.1], [-3.94, 9.56, 26.44], [-5.83, 13.32, 47.8], [-3.52, 13.11, 48.46], [-2.93, 11.93, 46.37], [2.14, 6.19, 46.28], [-6.01, 13.67, 44.31], [-3.58, 13.22, 44.33], [-2.92, 11.91, 42.35], [2.15, 6.17, 42.35], [-6.01, 13.68, 40.38], [-3.59, 13.23, 40.38], [-2.92, 11.91, 38.41], [2.15, 6.17, 38.41], [-6.01, 13.68, 36.44], [-3.59, 13.23, 36.44], [-2.92, 11.91, 34.47], [2.15, 6.17, 34.47], [-6.01, 13.68, 32.5], [-3.59, 13.23, 32.5], [-2.93, 11.91, 30.53], [2.16, 6.15, 30.53], [-6.04, 13.68, 28.51], [-3.6, 13.25, 28.55], [-2.74, 11.55, 27.04], [2.19, 6.06, 26.43], [0.34, 9.79, 47.8], [2.65, 9.58, 48.46], [3.25, 8.4, 46.37], [-0.51, 11.49, 46.28], [0.17, 10.14, 44.31], [2.6, 9.69, 44.33], [3.25, 8.38, 42.35], [-0.5, 11.47, 42.35], [0.16, 10.15, 40.38], [2.59, 9.7, 40.38], [3.25, 8.38, 38.41], [-0.5, 11.47, 38.41], [0.16, 10.15, 36.44], [2.59, 9.7, 36.44], [3.25, 8.38, 34.47], [-0.5, 11.47, 34.47], [0.16, 10.15, 32.5], [2.59, 9.7, 32.5], [3.26, 8.37, 30.55], [-0.5, 11.46, 30.53], [0.17, 10.18, 28.51], [2.58, 9.73, 28.58], [3.41, 8.04, 27.08], [-0.42, 11.36, 26.4], [-2.3, 15.08, 47.8], [-4.41, 6.05, 48.46], [-3.81, 4.87, 46.37], [-7.57, 7.96, 46.28], [-2.48, 15.43, 44.31], [-4.46, 6.16, 44.33], [-3.81, 4.85, 42.35], [-7.56, 7.94, 42.35], [-2.48, 15.44, 40.38], [-4.47, 6.17, 40.38], [-3.81, 4.85, 38.41], [-7.56, 7.94, 38.41], [-2.48, 15.44, 36.44], [-4.47, 6.17, 36.44], [-3.81, 4.85, 34.47], [-7.56, 7.94, 34.47], [-2.48, 15.44, 32.5], [-4.47, 6.17, 32.5], [-3.8, 4.84, 30.55], [-7.55, 7.93, 30.52], [-2.52, 15.47, 28.48], [-4.5, 6.21, 28.58], [-3.64, 4.52, 27.09], [-7.53, 7.82, 26.4], [-0.54, 2.73, 47.8], [-7.05, 11.34, 48.46], [-6.46, 10.16, 46.37], [-1.39, 4.43, 46.28], [-0.71, 3.08, 44.31], [-7.11, 11.45, 44.33], [-6.45, 10.15, 42.35], [-1.38, 4.41, 42.35], [-0.72, 3.09, 40.38], [-7.12, 11.47, 40.38], [-6.45, 10.15, 38.41], [-1.38, 4.41, 38.41], [-0.72, 3.09, 36.44], [-7.12, 11.47, 36.44], [-6.45, 10.15, 34.47], [-1.38, 4.41, 34.47], [-0.72, 3.09, 32.5], [-7.12, 11.47, 32.5], [-6.46, 10.15, 30.51], [-1.37, 4.39, 30.52], [-0.69, 3.09, 28.5], [-7.11, 11.46, 28.51], [-6.36, 9.96, 26.69], [-1.33, 4.32, 26.45]], "relaxed_positions_A": [[-2.21, 6.62, 7.56], [-0.0, 13.24, 7.54], [-4.41, 4.42, 10.65], [-2.2, 6.62, 10.65], [-2.21, 6.62, 13.78], [-4.41, 4.41, 13.78], [-4.41, 4.41, 16.9], [-2.21, 6.62, 16.9], [-2.19, 6.61, 20.07], [-4.38, 4.39, 20.0], [0.05, 13.15, 23.13], [-2.16, 6.6, 23.19], [-2.21, 11.03, 7.56], [-4.42, 8.83, 7.54], [-4.41, 8.83, 10.65], [-2.2, 11.03, 10.65], [-2.21, 11.03, 13.78], [-4.41, 8.83, 13.78], [-4.41, 8.83, 16.9], [-2.21, 11.03, 16.9], [-2.22, 11.05, 20.02], [-4.44, 8.84, 20.05], [-4.35, 8.74, 23.2], [-2.35, 11.13, 23.07], [-6.62, 6.62, 7.56], [-4.42, 13.24, 7.54], [-4.41, 13.24, 10.65], [-6.62, 6.62, 10.65], [-2.21, 15.44, 13.78], [-4.41, 13.24, 13.78], [-4.41, 13.24, 16.9], [-2.21, 15.44, 16.9], [-2.2, 15.39, 19.98], [-4.47, 13.22, 20.09], [-4.42, 13.41, 23.34], [-6.52, 6.57, 22.98], [-6.62, 11.03, 7.56], [4.41, 8.83, 7.54], [-8.82, 8.83, 10.65], [-6.62, 11.03, 10.65], [-6.62, 11.03, 13.78], [0.0, 0.0, 13.78], [0.0, 0.0, 16.9], [-6.62, 11.03, 16.9], [-6.6, 11.02, 19.94], [-8.76, 8.84, 20.05], [-4.39, 17.54, 23.2], [-6.73, 10.96, 24.51], [2.21, 6.62, 7.56], [-0.0, 4.41, 7.54], [0.01, 4.42, 10.65], [2.21, 6.62, 10.65], [2.21, 6.62, 13.78], [0.0, 4.41, 13.78], [0.0, 4.41, 16.9], [2.21, 6.62, 16.9], [2.19, 6.65, 19.97], [0.04, 4.37, 20.08], [-0.0, 4.43, 23.29], [2.15, 6.68, 22.95], [-2.21, 2.21, 7.56], [-0.0, 8.83, 7.54], [0.01, 8.83, 10.65], [-2.2, 2.21, 10.65], [2.21, 11.03, 13.78], [0.0, 8.83, 13.78], [0.0, 8.83, 16.9], [2.21, 11.03, 16.9], [2.22, 11.0, 20.02], [-0.03, 8.85, 20.03], [-0.05, 8.93, 23.22], [-2.11, 2.13, 23.08], [-3.19, 8.02, 47.78], [-0.88, 7.81, 48.45], [-0.28, 6.63, 46.36], [-4.04, 9.72, 46.27], [-3.36, 8.37, 44.3], [-0.93, 7.92, 44.32], [-0.28, 6.62, 42.34], [-4.03, 9.7, 42.34], [-3.37, 8.38, 40.37], [-0.94, 7.94, 40.37], [-0.28, 6.62, 38.4], [-4.03, 9.7, 38.4], [-3.37, 8.38, 36.43], [-0.94, 7.94, 36.43], [-0.28, 6.62, 34.46], [-4.03, 9.7, 34.46], [-3.37, 8.38, 32.49], [-0.94, 7.94, 32.49], [-0.27, 6.6, 30.54], [-4.03, 9.7, 30.51], [-3.39, 8.41, 28.5], [-0.96, 7.98, 28.58], [-0.11, 6.27, 27.1], [-3.95, 9.56, 26.43], [-5.84, 13.32, 47.78], [-3.52, 13.11, 48.45], [-2.93, 11.93, 46.36], [2.14, 6.19, 46.27], [-6.01, 13.67, 44.3], [-3.58, 13.22, 44.32], [-2.93, 11.91, 42.34], [2.15, 6.17, 42.34], [-6.01, 13.68, 40.37], [-3.59, 13.23, 40.37], [-2.93, 11.91, 38.4], [2.15, 6.17, 38.4], [-6.01, 13.68, 36.43], [-3.59, 13.23, 36.43], [-2.93, 11.91, 34.46], [2.15, 6.17, 34.46], [-6.01, 13.68, 32.49], [-3.59, 13.23, 32.49], [-2.93, 11.91, 30.52], [2.16, 6.16, 30.51], [-6.04, 13.67, 28.5], [-3.6, 13.25, 28.53], [-2.74, 11.54, 27.03], [2.2, 6.05, 26.42], [0.34, 9.79, 47.78], [2.65, 9.58, 48.45], [3.25, 8.4, 46.36], [-0.51, 11.49, 46.27], [0.17, 10.14, 44.3], [2.6, 9.69, 44.32], [3.25, 8.38, 42.34], [-0.5, 11.47, 42.34], [0.16, 10.15, 40.37], [2.59, 9.7, 40.37], [3.25, 8.38, 38.4], [-0.5, 11.47, 38.4], [0.16, 10.15, 36.43], [2.59, 9.7, 36.43], [3.25, 8.38, 34.46], [-0.5, 11.47, 34.46], [0.16, 10.15, 32.49], [2.59, 9.7, 32.49], [3.26, 8.37, 30.54], [-0.5, 11.46, 30.51], [0.17, 10.17, 28.5], [2.58, 9.73, 28.57], [3.42, 8.02, 27.08], [-0.41, 11.36, 26.4], [-2.31, 15.08, 47.78], [-4.41, 6.05, 48.45], [-3.81, 4.87, 46.36], [-7.57, 7.96, 46.27], [-2.48, 15.43, 44.3], [-4.46, 6.16, 44.32], [-3.81, 4.85, 42.34], [-7.56, 7.94, 42.34], [-2.48, 15.44, 40.37], [-4.47, 6.17, 40.37], [-3.81, 4.85, 38.4], [-7.56, 7.94, 38.4], [-2.48, 15.44, 36.43], [-4.47, 6.17, 36.43], [-3.81, 4.85, 34.46], [-7.56, 7.94, 34.46], [-2.48, 15.44, 32.49], [-4.47, 6.17, 32.49], [-3.8, 4.84, 30.53], [-7.55, 7.93, 30.5], [-2.52, 15.47, 28.46], [-4.5, 6.21, 28.57], [-3.63, 4.51, 27.1], [-7.53, 7.82, 26.39], [-0.54, 2.73, 47.78], [-7.06, 11.34, 48.45], [-6.46, 10.16, 46.36], [-1.39, 4.43, 46.27], [-0.71, 3.08, 44.3], [-7.11, 11.45, 44.32], [-6.46, 10.15, 42.34], [-1.38, 4.41, 42.34], [-0.72, 3.08, 40.37], [-7.12, 11.47, 40.37], [-6.46, 10.15, 38.4], [-1.38, 4.41, 38.4], [-0.72, 3.08, 36.43], [-7.12, 11.47, 36.43], [-6.46, 10.15, 34.46], [-1.38, 4.41, 34.46], [-0.72, 3.08, 32.49], [-7.12, 11.47, 32.49], [-6.46, 10.15, 30.5], [-1.37, 4.39, 30.5], [-0.69, 3.09, 28.49], [-7.11, 11.46, 28.5], [-6.35, 9.96, 26.69], [-1.33, 4.31, 26.44]], "largest_force_eV_per_A": 0.018}, "notes_on_the_results": {"warnings": ["The joined cell has rearranged, moving an atom of Cl in KCl by 1.4 Å, and another search could end elsewhere."]}, "run_times": ["structure search with the learned potential PET-MAD and D3 (192 atoms): 281 s on 16 vCPUs (Intel Xeon).", "r²SCAN+rVV10 potentials and edges of a bulk crystal in our DFT code, 2 runs (2 atoms): 8 to 9 s each on 16 vCPUs (AMD EPYC, Intel Xeon).", "HSE06 band edges of a bulk crystal in our DFT code, 2 runs (2 atoms): 7 to 11 s each on 16 vCPUs (AMD EPYC, Intel Xeon).", "r²SCAN+rVV10 relaxation of a slab in our DFT code, 3 runs (72 to 192 atoms): 44 to 650 s each on 16 vCPUs (Intel Xeon).", "r²SCAN+rVV10 single point of a slab in our DFT code, 3 runs (72 to 192 atoms): 36 to 242 s each on 16 vCPUs (Intel Xeon)."]}